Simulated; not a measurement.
{"material": "Cmcm Ta₃N₅(110) on Pnma GdScO₃(110)", "family": "junctions of semiconductors and insulators", "design": {"substrate": "GdScO3", "film": "Ta3N5", "fit": 1}, "method": "One abrupt interface between two stoichiometric slabs in vacuum, at 0 K, with the film strained to the substrate. Indices are on the axes of each space group's standard setting. Each crystal was relaxed beforehand in r²SCAN+rVV10 in VASP. The learned potential PET-MAD ranked its faces and endings, and with D3 chose the arrangement, and but for magnetic metals and some other magnets set the film's thinning and inner displacements and each slab's far face, which DFT holds as they are. r²SCAN+rVV10 in our DFT code (PAW, 480 eV, dipole correction) relaxed up to 6 Å on each side of the interface, and the same atoms of each slab alone, for up to three pairs of endings. The values are those of the pair with the highest work of separation less the cost of its two cuts, which is the potential's less what the bare slabs gain in DFT. Band edges are those of the unstrained bulk crystals in HSE06, plus any spin–orbit shift from r²SCAN in VASP, lined up by the atoms' potentials in each slab's middle, and followed to the interface along any field there.", "check_against_measurements": {"summary": "The valence offsets were compared with published measurements on 103 pairs, whatever face was measured, and the conduction offsets on 40, many of them derived from measured gaps. They were 0.91 and 0.93 eV off (root mean square). Half of the valence offsets were within 0.38 eV, but 19 missed by over 1 eV, and the worst by 3.9 eV. Sorted afterwards, those with a face that is said to be made neutral by a partly filled plane, or with a warning of a field, did no better than predicting no change, and those with a gap of over 6 eV were about 1.2 eV off. The work and the dipole are unchecked. About a fifth of the library was added after this comparison: most of its magnets, ordered alloys and semimetals, every crystal of over 24 atoms, and those with Pr, Nd or a noble gas.", "properties": {"valence offset": {"bar": "missed, with a mean error in a change of 0.92 eV, against a bar of 0.35 and 1.76 for predicting no change", "least_change_taken_as_resolved": "0.95 eV"}, "conduction offset": {"bar": "missed, with a mean error in a change of 0.70 eV, against a bar of 0.35 and 1.42 for predicting no change", "least_change_taken_as_resolved": "0.95 eV"}}}, "known_limit": "Where our DFT code holds a lanthanide's 4f shell in the core, it uses pslibrary's PAW files with an added f projector. That projector was set by agreement with VASP, so a repeat in VASP isn't wholly independent. Our DFT code often warns that a k-mesh, which is shifted off Γ, lacks the crystal's symmetry. For 107 bulk crystals with that warning, the HSE06 gaps were within 0.1 eV of VASP's. Its effect on the slabs is untested.", "warnings": ["The 4f electrons of Gd are held in the core, as for a trivalent atom, by pslibrary's PAW files with an added f projector that was set by agreement with VASP.", "Nothing tests how far the two crystals would react in time, or whether this interface could be grown. Other faces, endings or oxygen contents can give very different values."], "caution": "Some of these results are doubtful; see the notes after them.", "substrate": {"formula": "GdScO3", "space_group": "Pnma", "lattice_lengths_A": [5.74, 7.91, 5.451], "face": "(110)", "cells_in_the_ending": 1, "outer_planes_before_relaxing": "Gd, O₂ at 0.4 Å, O at 0.9 Å, Sc₂ at 1.5 Å (the cut goes through a plane of GdO₄, and leaves it partly filled, with O₂)", "on_the_relaxed_bare_face": "each element's outermost atom lies at a depth of 0.0 Å for Gd, 0.1 Å for O and 1.2 Å for Sc", "hse06_gap_eV": 6.28, "r2scan_rvv10_gap_without_spin_orbit_coupling_eV": 5.03, "spin_orbit_coupling_included": true, "bare_ionisation_energy_eV": 5.73, "bare_electron_affinity_eV": -0.55}, "film": {"formula": "Ta3N5", "space_group": "Cmcm", "lattice_lengths_A": [3.874, 10.24, 10.272], "face": "(110)", "cells_in_the_ending": 1, "outer_planes_before_relaxing": "N₃, Ta₃ at 0.6 Å, N₂ at 0.9 Å, N₂ at 1.3 Å", "on_the_relaxed_bare_face": "each element's outermost atom lies at a depth of 0.0 Å for N and 0.5 Å for Ta", "note": "The lattice lengths are the unstrained crystal's, and the bare levels the strained film's.", "hse06_gap_eV": 2.24, "r2scan_rvv10_gap_without_spin_orbit_coupling_eV": 1.58, "spin_orbit_coupling_included": true, "bare_ionisation_energy_eV": 6.28, "bare_electron_affinity_eV": 4.04}, "fit": "1 cell of Ta₃N₅(110) on 1 of GdScO₃(110), with [1-10] along [001], in 53.3 Å² and 192 atoms; the film is strained by −0.4% and −4.9% in the plane and +2.3% along its normal", "values": {"valence_offset_eV": 1.98, "conduction_offset_eV": -2.07, "work_of_separation_J_per_m2": 2.16, "shortest_distance_across_A": 1.9, "interface_dipole_eV": 2.53, "alignment": "straddling (type I), with the lower conduction edge in Ta₃N₅ and the higher valence edge in Ta₃N₅"}, "standard_errors": {}, "definitions": {"valence_offset_eV": "The film's valence edge less the substrate's.", "conduction_offset_eV": "The film's conduction edge less the substrate's.", "work_of_separation_J_per_m2": "The energy to part the interface into two relaxed slabs, with the film still strained.", "shortest_distance_across_A": "The shortest distance between an atom of the substrate and one of the film.", "interface_dipole_eV": "How far joining raises the film's levels against the substrate's, from where a common vacuum level puts them."}, "search": ["the learned potential PET-MAD, with D3's dispersion, relaxed 32 placings of 2 pairs of endings, and has a work of separation of 2.25 J/m² for this one", "GdScO₃ ends, before relaxing and in one cell of its face, in Gd, O₂ at 0.4 Å, O at 0.9 Å, Sc₂ at 1.5 Å (the cut goes through a plane of GdO₄, and leaves it partly filled, with O₂)", "Ta₃N₅ ends, before relaxing and in one cell of its face, in N₃, Ta₃ at 0.6 Å, N₂ at 0.9 Å, N₂ at 1.3 Å", "the potential has no spin, and was given Y in place of Gd"], "other_endings": ["in the same DFT with GdScO₃ ending in O₂, GdO at 0.7 Å, Sc₂ at 1.4 Å, GdO at 2.1 Å (the cut goes through a plane of GdO₃, and leaves it partly filled, with O₂), which ranks 0.63 J/m² behind: valence offset +2.34 eV, conduction offset −1.71 eV, dipole +1.18 eV and work of separation 1.62 J/m², with a bare ionisation energy of 7.43 eV for GdScO₃ and Ta–O nearest across (its joined cell's furthest atom, of O, moved 0.84 Å)"], "bonding": "shortest distance across 1.90 Å (Ta–O, the film's atom first); contacts within 1.17 times their covalent radii and 0.7 Å of both atoms' shortest: Ta–O 5.6 per nm² at 1.90–2.13 Å, N–Sc 3.8 per nm² at 2.27–2.79 Å, N–Gd 5.6 per nm² at 2.36–2.46 Å", "structure": {"cell_A": [[5.451, 0.0, 0.0], [0.0, 9.773, 0.0], [0.0, 0.0, 57.6]], "symbols": "Gd O O O Sc Sc O Gd O O O O Gd O Sc Sc O Gd O O O O Gd O Sc Sc O Gd O O O O Gd O Sc Sc O Gd O O O O Gd O Sc Sc O Gd O O O O Gd O Sc Sc O Gd O O O O Gd O Sc Sc O Gd O O O O Gd O Sc Sc O O O Gd N N N Ta Ta Ta N N N N Ta Ta Ta N N N N N N Ta Ta Ta N N N N Ta Ta Ta N N N N N N Ta Ta Ta N N N N Ta Ta Ta N N N N N N Ta Ta Ta N N N N Ta Ta Ta N N N N N N Ta Ta Ta N N N N Ta Ta Ta N N N N N N Ta Ta Ta N N N N Ta Ta Ta N N N N N N Ta Ta Ta N N N N Ta Ta Ta N N N", "substrate_atoms": 80, "positions_from_the_learned_potential_A": [[5.38, 0.52, 6.95], [0.87, 8.33, 7.04], [3.3, 0.3, 7.12], [4.71, 2.64, 7.45], [2.9, 2.1, 8.12], [0.08, 6.92, 8.15], [1.11, 0.94, 8.69], [2.5, 8.82, 8.82], [2.06, 3.77, 8.89], [4.59, 5.44, 9.21], [1.66, 6.76, 9.28], [4.68, 8.32, 9.34], [0.0, 3.38, 9.41], [3.76, 1.38, 9.77], [5.45, 0.32, 10.41], [2.78, 5.21, 10.18], [1.65, 9.02, 10.91], [0.11, 6.95, 11.21], [0.7, 2.11, 11.23], [3.78, 3.77, 11.4], [1.11, 4.98, 11.52], [3.43, 6.64, 11.71], [2.82, 1.78, 11.78], [4.39, 9.53, 12.05], [2.73, 8.43, 12.59], [0.0, 3.54, 12.59], [1.04, 7.36, 13.19], [2.63, 5.35, 13.47], [2.05, 0.43, 13.51], [4.41, 2.1, 13.72], [1.68, 3.3, 13.8], [4.77, 4.97, 14.0], [5.35, 0.05, 14.05], [3.77, 7.81, 14.32], [0.0, 6.74, 14.92], [2.73, 1.86, 14.92], [1.68, 5.67, 15.52], [0.1, 3.67, 15.79], [0.68, 8.52, 15.84], [3.77, 0.41, 16.04], [1.04, 1.62, 16.12], [3.41, 3.28, 16.32], [2.83, 8.13, 16.37], [4.41, 6.13, 16.64], [2.73, 5.06, 17.24], [0.0, 0.17, 17.24], [1.04, 3.99, 17.84], [2.63, 1.98, 18.11], [2.05, 6.83, 18.16], [4.41, 8.5, 18.36], [1.68, 9.7, 18.44], [4.77, 1.6, 18.64], [5.35, 6.45, 18.69], [3.77, 4.44, 18.96], [0.0, 3.37, 19.56], [2.73, 8.26, 19.56], [1.69, 2.28, 20.17], [0.09, 0.29, 20.33], [0.71, 5.13, 20.51], [3.85, 6.82, 20.57], [1.03, 8.04, 20.77], [3.42, 9.67, 20.91], [2.86, 4.86, 21.08], [4.48, 2.69, 21.33], [2.78, 1.66, 21.81], [0.04, 6.59, 21.91], [0.87, 0.52, 22.39], [2.44, 8.47, 22.62], [2.29, 3.21, 23.11], [4.39, 5.13, 22.69], [1.9, 6.22, 22.87], [4.32, 7.7, 23.47], [0.14, 3.4, 23.23], [3.36, 0.61, 23.51], [5.2, 9.69, 23.94], [3.46, 6.01, 24.29], [1.22, 8.39, 24.51], [5.35, 1.78, 24.81], [4.77, 4.5, 25.1], [3.08, 2.18, 25.05], [4.55, 1.62, 50.65], [4.55, 5.12, 50.65], [5.25, 8.26, 50.37], [5.43, 3.37, 50.15], [0.5, 6.44, 49.88], [0.5, 0.31, 49.88], [1.57, 2.13, 49.9], [1.58, 4.61, 49.91], [2.39, 9.53, 49.34], [2.38, 6.98, 49.33], [3.18, 5.19, 49.13], [3.18, 1.55, 49.13], [3.77, 8.26, 48.78], [4.32, 3.37, 48.58], [4.98, 0.23, 48.28], [4.98, 6.51, 48.28], [2.98, 1.64, 46.98], [2.98, 5.1, 46.98], [3.63, 8.26, 46.72], [4.04, 3.37, 46.55], [4.69, 6.41, 46.27], [4.69, 0.32, 46.27], [0.05, 2.11, 45.91], [0.05, 4.62, 45.91], [0.96, 9.52, 45.63], [0.96, 6.99, 45.63], [1.78, 5.2, 45.3], [1.77, 1.54, 45.3], [2.41, 8.26, 45.05], [2.84, 3.37, 44.91], [3.5, 0.22, 44.65], [3.5, 6.52, 44.65], [1.61, 1.63, 43.26], [1.61, 5.11, 43.26], [2.27, 8.26, 43.0], [2.7, 3.37, 42.86], [3.33, 6.43, 42.61], [3.33, 0.31, 42.61], [4.15, 2.1, 42.28], [4.15, 4.63, 42.28], [5.04, 9.52, 41.93], [5.04, 6.99, 41.92], [0.41, 5.2, 41.59], [0.41, 1.54, 41.6], [1.04, 8.26, 41.34], [1.47, 3.37, 41.2], [2.13, 0.22, 40.94], [2.13, 6.52, 40.95], [0.25, 1.63, 39.55], [0.24, 5.11, 39.55], [0.91, 8.26, 39.3], [1.34, 3.37, 39.15], [1.97, 6.43, 38.9], [1.96, 0.31, 38.9], [2.79, 2.1, 38.57], [2.79, 4.63, 38.57], [3.68, 9.52, 38.22], [3.68, 6.99, 38.22], [4.5, 5.2, 37.89], [4.5, 1.54, 37.89], [5.13, 8.26, 37.64], [0.11, 3.37, 37.49], [0.77, 0.22, 37.24], [0.77, 6.52, 37.24], [4.33, 1.63, 35.84], [4.33, 5.11, 35.84], [4.99, 8.26, 35.59], [5.42, 3.37, 35.44], [0.6, 6.43, 35.2], [0.6, 0.31, 35.19], [1.42, 2.1, 34.87], [1.42, 4.63, 34.87], [2.31, 9.52, 34.51], [2.31, 6.99, 34.51], [3.13, 5.2, 34.18], [3.13, 1.54, 34.18], [3.76, 8.26, 33.93], [4.19, 3.37, 33.79], [4.86, 0.22, 33.53], [4.85, 6.52, 33.53], [2.97, 1.63, 32.14], [2.97, 5.11, 32.14], [3.63, 8.26, 31.88], [4.06, 3.37, 31.74], [4.69, 6.43, 31.49], [4.69, 0.31, 31.49], [0.1, 2.1, 31.33], [0.02, 4.63, 31.06], [0.9, 9.51, 30.7], [0.98, 7.01, 30.9], [1.76, 5.22, 30.48], [1.75, 1.54, 30.52], [2.42, 8.26, 30.2], [2.82, 3.37, 30.14], [3.48, 0.24, 29.8], [3.5, 6.55, 29.81], [1.46, 1.72, 28.54], [1.6, 5.11, 28.44], [2.28, 8.22, 28.1], [2.74, 3.42, 28.13], [3.35, 6.37, 27.72], [3.36, 0.25, 27.74], [4.04, 2.08, 27.29], [4.29, 4.64, 27.81], [5.03, 9.47, 26.89], [4.96, 6.9, 26.68], [0.44, 5.06, 26.66], [0.52, 1.57, 26.86], [1.11, 8.18, 26.4], [1.55, 3.32, 26.38], [2.08, 0.38, 26.21], [2.1, 6.31, 26.09]], "relaxed_positions_A": [[5.38, 0.52, 6.95], [0.87, 8.33, 7.04], [3.3, 0.3, 7.12], [4.71, 2.64, 7.45], [2.9, 2.1, 8.12], [0.08, 6.92, 8.15], [1.11, 0.94, 8.69], [2.5, 8.82, 8.82], [2.06, 3.77, 8.89], [4.59, 5.44, 9.21], [1.66, 6.76, 9.28], [4.68, 8.32, 9.34], [0.0, 3.38, 9.41], [3.76, 1.38, 9.77], [5.45, 0.32, 10.41], [2.78, 5.21, 10.18], [1.65, 9.02, 10.91], [0.11, 6.95, 11.21], [0.7, 2.11, 11.23], [3.78, 3.77, 11.4], [1.11, 4.98, 11.52], [3.43, 6.64, 11.71], [2.82, 1.78, 11.78], [4.39, 9.53, 12.05], [2.73, 8.43, 12.59], [0.0, 3.54, 12.59], [1.04, 7.36, 13.19], [2.63, 5.35, 13.47], [2.05, 0.43, 13.51], [4.41, 2.1, 13.72], [1.68, 3.3, 13.8], [4.77, 4.97, 14.0], [5.35, 0.05, 14.05], [3.77, 7.81, 14.32], [0.0, 6.74, 14.92], [2.73, 1.86, 14.92], [1.68, 5.67, 15.52], [0.1, 3.67, 15.79], [0.68, 8.52, 15.84], [3.77, 0.41, 16.04], [1.04, 1.62, 16.12], [3.41, 3.28, 16.32], [2.83, 8.13, 16.37], [4.41, 6.13, 16.64], [2.73, 5.06, 17.24], [0.0, 0.17, 17.24], [1.04, 3.99, 17.84], [2.63, 1.98, 18.11], [2.05, 6.83, 18.16], [4.41, 8.5, 18.36], [1.68, 9.7, 18.44], [4.77, 1.6, 18.64], [5.35, 6.45, 18.69], [3.77, 4.44, 18.96], [0.0, 3.37, 19.56], [2.73, 8.26, 19.56], [1.68, 2.29, 20.2], [0.09, 0.3, 20.36], [0.68, 5.1, 20.55], [3.84, 6.84, 20.63], [1.03, 8.02, 20.76], [3.4, 9.68, 20.9], [2.87, 4.82, 21.14], [4.47, 2.68, 21.32], [2.77, 1.65, 21.83], [0.05, 6.56, 21.95], [0.89, 0.55, 22.44], [2.47, 8.43, 22.65], [2.34, 3.22, 23.11], [4.41, 5.12, 22.76], [1.91, 6.2, 22.91], [4.38, 7.69, 23.5], [0.15, 3.34, 23.23], [3.41, 0.62, 23.52], [5.23, 9.68, 23.98], [3.53, 6.0, 24.4], [1.24, 8.38, 24.57], [5.41, 1.73, 24.88], [4.74, 4.41, 25.17], [3.13, 2.21, 25.1], [4.55, 1.63, 50.73], [4.55, 5.12, 50.72], [5.25, 8.26, 50.44], [5.43, 3.37, 50.22], [0.5, 6.44, 49.96], [0.5, 0.31, 49.96], [1.57, 2.13, 49.98], [1.57, 4.61, 49.99], [2.38, 9.53, 49.42], [2.38, 6.99, 49.4], [3.18, 5.19, 49.21], [3.18, 1.55, 49.21], [3.77, 8.26, 48.86], [4.32, 3.37, 48.66], [4.98, 0.23, 48.36], [4.98, 6.51, 48.36], [2.98, 1.64, 47.06], [2.98, 5.1, 47.06], [3.63, 8.26, 46.79], [4.04, 3.37, 46.62], [4.69, 6.41, 46.35], [4.68, 0.33, 46.35], [0.05, 2.12, 45.99], [0.05, 4.62, 45.99], [0.96, 9.52, 45.71], [0.96, 6.99, 45.71], [1.77, 5.2, 45.38], [1.77, 1.55, 45.38], [2.4, 8.26, 45.13], [2.83, 3.37, 44.99], [3.5, 0.22, 44.73], [3.49, 6.52, 44.73], [1.61, 1.63, 43.34], [1.61, 5.11, 43.34], [2.27, 8.26, 43.08], [2.7, 3.37, 42.93], [3.33, 6.43, 42.69], [3.33, 0.31, 42.68], [4.15, 2.11, 42.36], [4.15, 4.64, 42.36], [5.04, 9.52, 42.0], [5.04, 6.99, 42.0], [0.41, 5.2, 41.67], [0.41, 1.55, 41.67], [1.04, 8.26, 41.42], [1.47, 3.37, 41.28], [2.13, 0.22, 41.02], [2.13, 6.52, 41.02], [0.24, 1.63, 39.63], [0.24, 5.11, 39.63], [0.9, 8.26, 39.37], [1.33, 3.37, 39.23], [1.97, 6.43, 38.98], [1.96, 0.31, 38.98], [2.78, 2.11, 38.65], [2.78, 4.64, 38.65], [3.68, 9.52, 38.3], [3.68, 6.99, 38.29], [4.5, 5.2, 37.96], [4.49, 1.55, 37.97], [5.12, 8.26, 37.71], [0.1, 3.37, 37.57], [0.77, 0.22, 37.32], [0.76, 6.52, 37.32], [4.33, 1.63, 35.92], [4.33, 5.11, 35.92], [4.99, 8.26, 35.67], [5.42, 3.37, 35.52], [0.6, 6.43, 35.27], [0.6, 0.31, 35.27], [1.42, 2.11, 34.94], [1.42, 4.64, 34.94], [2.31, 9.52, 34.59], [2.31, 6.99, 34.59], [3.13, 5.2, 34.26], [3.13, 1.55, 34.26], [3.76, 8.26, 34.01], [4.19, 3.37, 33.86], [4.85, 0.22, 33.61], [4.85, 6.52, 33.61], [2.97, 1.63, 32.21], [2.96, 5.11, 32.21], [3.62, 8.26, 31.96], [4.06, 3.37, 31.81], [4.69, 6.43, 31.57], [4.68, 0.31, 31.56], [0.04, 2.1, 31.21], [0.08, 4.63, 31.28], [0.96, 9.49, 30.94], [0.91, 7.01, 30.79], [1.77, 5.22, 30.55], [1.76, 1.51, 30.59], [2.43, 8.24, 30.27], [2.8, 3.36, 30.21], [3.5, 0.2, 29.88], [3.49, 6.52, 29.9], [1.58, 1.63, 28.58], [1.64, 5.1, 28.49], [2.3, 8.2, 28.16], [2.76, 3.4, 28.21], [3.34, 6.37, 27.79], [3.36, 0.25, 27.81], [4.09, 2.07, 27.36], [4.31, 4.63, 27.91], [5.05, 9.42, 27.0], [4.94, 6.84, 26.65], [0.44, 5.03, 26.74], [0.55, 1.52, 26.92], [1.11, 8.15, 26.45], [1.56, 3.29, 26.48], [2.11, 0.34, 26.26], [2.11, 6.29, 26.15]], "largest_force_eV_per_A": 0.053}, "notes_on_the_results": {"warnings": ["GdScO₃'s bare levels, and so the dipole, are those of its partly filled plane, and may be far from a real surface's. So may the line-up, where the crystals hardly bond.", "The joined cell has rearranged, moving an atom of Sc in GdScO₃ by 1.4 Å, and another search could end elsewhere."]}, "run_times": ["structure search with the learned potential PET-MAD and D3 (192 atoms): 414 s on 16 vCPUs (Intel Xeon).", "r²SCAN+rVV10 potentials and edges of a bulk crystal in our DFT code (20 atoms): 10 s on 16 vCPUs (AMD EPYC).", "HSE06 band edges of a bulk crystal in our DFT code (20 atoms): 62 s on 60 vCPUs (AMD EPYC).", "r²SCAN+rVV10 potentials and edges of a bulk crystal in our DFT code (16 atoms): 6 s on 16 vCPUs (AMD EPYC).", "HSE06 band edges of a bulk crystal in our DFT code (16 atoms): 13 s on 16 vCPUs (AMD EPYC).", "r²SCAN+rVV10 relaxation of a slab in our DFT code, 6 runs (80 to 192 atoms): 259 to 4,515 s each on 16 vCPUs (Intel Xeon).", "r²SCAN+rVV10 single point of a slab in our DFT code, 4 runs (80 to 192 atoms): 85 to 1,414 s each on 16 vCPUs (Intel Xeon).", "r²SCAN+rVV10 relaxation of a slab in our DFT code (112 atoms): 219 s on 16 vCPUs (Intel Xeon).", "r²SCAN+rVV10 single point of a slab in our DFT code (112 atoms): 76 s on 16 vCPUs (Intel Xeon)."]}